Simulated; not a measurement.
{"formula": "Sr5Rh19P12", "space_group": "P-62m", "property": "Bader charges", "method": {"name": "r²SCAN, with Bader's analysis of the density", "program": "our DFT code", "known_error": "In our tests on over 100 crystals, our DFT code's and VASP's mean charges of an element differed by 0.01 e in the median, and by about 0.3 e at most, in perchlorates, where our DFT code's match a calculation with all the electrons."}, "notes": ["Sites are numbered by element in the order of the structure's list, and are given only where an element's atoms differ by 0.05 e or more.", "A Bader charge is not an oxidation state: in a salt it's usually smaller, and in an alloy it also counts how the atoms share the space.", "Our own script averages the atoms' charges, and gives any maximum of the density on a bond between two like atoms of a non-metal or metalloid to those atoms.", "Electrons between the atoms, as in an electride, count as an atom's unless the density has a maximum there."], "structure": {"cell": {"a": 12.746, "c": 3.96}, "sites": [["Sr", "2c", "1/3", "2/3", 0], ["Sr", "3g", 0.184, 0, 0.5], ["Rh", "1a", 0, 0, 0], ["Rh", "3f", 0.547, 0, 0], ["Rh", "3g", 0.713, 0, 0.5], ["Rh", "6j", 0.181, 0.8022, 0], ["Rh", "6k", 0.1273, 0.4881, 0.5], ["P", "3f", 0.3702, 0, 0], ["P", "3f", 0.8149, 0, 0], ["P", "6k", 0.1672, 0.6878, 0.5]], "relaxed_in": "r²SCAN", "starting_structure": "a guess, made by putting other elements into another crystal's structure, and relaxing or resizing it with learned potentials"}, "values": {"mean_charges_e": {"Sr": 1.35, "Rh": -0.19, "P": -0.26}, "charges_of_unlike_sites_e": {"Rh1": -0.68, "Rh2": 0.01, "Rh3": -0.2, "Rh4": -0.21, "Rh5": -0.19, "P1": -0.25, "P2": -0.39, "P3": -0.2}, "mean_basin_volumes_Å3": {"Sr": 15.5, "Rh": 16.1, "P": 14.5}}, "ground_state": {"method": "r²SCAN", "program": "our DFT code", "energy_above_hull_meV_per_atom": 14, "magnetic_order": "none"}, "run_times": {"this_property": ["Our DFT code, r²SCAN single point with Bader charges (36 atoms, 208 k-points): 96 s on 16 vCPUs (Intel Xeon)."]}}